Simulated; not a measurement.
{"formula": "YMgGe", "space_group": "I4/mmm", "property": "Bader charges", "method": {"name": "r²SCAN, with Bader's analysis of the density", "program": "our DFT code", "known_error": "In our tests on over 100 crystals, our DFT code's and VASP's mean charges of an element differed by 0.01 e in the median, and by about 0.3 e at most, in perchlorates, where our DFT code's match a calculation with all the electrons."}, "notes": ["A Bader charge is not an oxidation state: in a salt it's usually smaller, and in an alloy it also counts how the atoms share the space.", "Our own script averages the atoms' charges, and gives any maximum of the density on a bond between two like atoms of a non-metal or metalloid to those atoms.", "Electrons between the atoms, as in an electride, count as an atom's unless the density has a maximum there."], "caution": "Some of these results are doubtful; see the notes after them.", "values": {"mean_charges_e": {"Y": 1.58, "Mg": null, "Ge": -2.61}, "mean_basin_volumes_Å3": {"Y": 17.4, "Mg": 8.7, "Ge": 38.5}, "electrons_outside_the_atoms_per_formula_unit": null}, "structure": {"cell": {"a": 4.181, "c": 15.26}, "sites": [["Y", "4e", 0, 0, 0.1696], ["Mg", "4c", 0, 0.5, 0], ["Ge", "4e", 0, 0, 0.3652]], "relaxed_in": "r²SCAN", "starting_structure": "a guess, made by putting other elements into another crystal's structure, and relaxing or resizing it with learned potentials"}, "ground_state": {"method": "r²SCAN", "program": "our DFT code", "energy_above_hull_meV_per_atom": 0, "magnetic_order": "none"}, "notes_on_the_results": {"notes": ["The density has maxima away from the nuclei, whose 0.25 electrons per formula unit belong to no atom.", "Some are so faint that a small change of the density could remove them. Mg has +1.28 e with them and about +1.04 without, so its charge is not settled.", "The basins leave out 3% of the cell, where the density is under 0.001 electrons per bohr³ or belongs to no atom."]}, "run_times": {"this_property": ["Our DFT code, r²SCAN single point with Bader charges (6 atoms, 800 k-points): 16 s on 4 vCPUs (AMD EPYC)."]}}